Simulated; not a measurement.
{"property": "local vibrational modes of a defect", "host": "zinc-blende InP", "formula": "InP", "defect": "O on a site of P paired with O on a site of P", "symbol": "O_P–O_P", "charge": "0", "space_group_of_the_host": "F-43m", "series": ["Local modes of O on a site of P paired with another defect, in zinc-blende InP", "Local modes of O_P–O_P in zinc-blende InP, by charge", "Local modes of O_P–O_P(0) across hosts"], "method": "Every value is calculated by DFT, and not measured, in the plane-wave PAW program VASP 6.6.1, and is in the meta-GGA r²SCAN unless it's under another method's name. The cell has 64 sites, on the lattice of r²SCAN in our DFT code, with a shifted 2×2×2 k-mesh, a cutoff of 500 eV and the PAW files In_d, O_GW_new and P_GW. Each run began with a rough one in PBEsol. The form and spin that it starts from were the lowest at this charge in HSE06, in a search of many sites, shapes and spins in our DFT code, on an earlier build, in which this charge is stable for some Fermi levels. That leaves out states whose carrier spreads into the host's bands. Such a search misses a lower form in about 4% of cases. r²SCAN relaxed that start, and moved each light atom (O#2 and O#1) by ±0.02 Å along three axes. The other force constants began as the perfect supercell's in r²SCAN, with guessed springs for new bonds. Those that a local mode needs were then calculated, by further moves along it, until at least 95% of it lay along calculated moves. That analysis is by our own code. To compare methods, r²SCAN, the screened hybrid HSE06 and the GGAs PBEsol and RPBE were each set to relax the defect in a cell of 64 sites with one k-point, and to move it there along the highest of those modes, up to three (only the highest of a degenerate set), allowing for a small change in their shape. All keep that one lattice. Each method's own would change its values. There is no dispersion term, spin–orbit coupling, temperature or zero-point expansion of the lattice.", "lab_check": "For modes of heavier atoms, r²SCAN passed a check against 45 measured lines in semiconductors, with none in an oxide. It found no mode for one. Its harmonic values of the rest were 2.0% off on average and 9% at worst, and its changes between defects in one host were 8% off, with the right sign in 269 of the 270 that were over 3%. HSE06 was about 2% off, and PBEsol and RPBE 3 to 4% too low. Over both H and heavier atoms, 45 isotope shifts were 4.6% off. Most of the measured lines were read in abstracts, reviews and tables, and no mode in a gap of the host's bands was among them.", "known_error": "No larger cell was tried in this host. In silicon, a cell of this size with this k-mesh mostly gave wavenumbers up to 3% lower than one of 216 sites, and another structure for H beside Pt or Ag. Harder PAW files at 950 eV changed 115 defects' modes by 0.5% on average and 7% at most. Moving every atom changed three defects' by at most 0.2%. A mode near a band's edge can count as local in one cell and not in another, and one can be missed if it's weakly localised, above all in a gap, or if it lies mostly on a displaced neighbour. Under 1,000 cm⁻¹ HSE06's values, which come from its forces, are now and then rough. ", "definitions": "A local mode here lies outside the perfect crystal's phonon bands (over 1% above their top, or in a gap and 2.5% clear of them), and has at least 30% of its kinetic energy on the light atoms and their neighbours. The defect's other atoms may have modes of their own, which are given apart, and only where they were calculated and lie over 2% above the bands. The point group is that of the atoms within about 3 Å of the defect, to 0.05 Å. Modes that it makes degenerate are given as one, at their mean, since the cell's shape and its k-points can split them, and can lower the point group too. Wavenumbers are harmonic unless they're called anharmonic, and are for each element's commonest isotope. Whether a mode shows in infrared absorption or Raman scattering isn't calculated. A light atom's force constants and own wavenumbers are with every other atom held, along its three principal axes, and aren't lines of a spectrum. Its quartiles are those of the wavenumbers among which its kinetic energy along that axis is shared once all atoms move. Inside the host's bands these are rough, since they rest mostly on the perfect crystal's force constants, and are no sharp lines. A small v is a vacancy.", "notes": ["PBEsol has no value for a mode that may mix strongly with others in that method, or that it found unstable.", "RPBE has no value for a mode that may mix strongly with others in that method, or that it found unstable."], "structure_in_r²SCAN": {"shape": "One O lies 0.49 Å from a 4-fold site of P, with 4 In at 2.20 to 2.78 Å. One O lies 0.49 Å from a 4-fold site of P, with 4 In at 2.20 to 2.80 Å. Those two atoms are 5.07 Å apart.", "point_group": "C2v", "atoms_Å": {"O#1": "0.000 0.000 0.000", "O#2": "-3.584 3.584 -0.002", "In#3": "-4.711 4.711 1.512", "In#4": "1.129 -1.129 1.512", "In#5": "-1.978 4.625 -1.135", "In#6": "-4.625 1.976 -1.135", "In#7": "-1.608 -1.041 -1.135", "In#8": "1.041 1.607 -1.136"}, "largest_force_left_eV/Å": 0.007}, "electrons_in_r²SCAN": {"net_spin_μB": 0, "least_gap_within_one_spin_at_the_k_point_eV": 0.93, "energies_of_other_net_spins_above_it_unrelaxed_with_64_sites_and_one_k_point_eV": {"2 μB": 0.86}}, "top_of_the_host's_phonon_bands_in_r²SCAN": "341 cm⁻¹, from the force constants of a perfect cell of 216 sites. Those lack the long-range field of the longest longitudinal optical waves, which may lie higher, or in a gap. Without that field a gap among the optical bands can also close, and a mode in it then isn't listed.", "local_modes": [{"r²SCAN_wavenumber_cm⁻¹": 400, "degeneracy": 1, "lies": "17% above the host's phonon bands", "motion": "It's shared by O#1 and O#2.", "shares_of_its_kinetic_energy": {"O#2": 0.51, "O#1": 0.41}, "moves_for_a_longest_of_1": {"O#1": "-0.41 0.40 -0.69", "O#2": "0.47 -0.42 -0.78", "In#3": "-0.03 0.03 0.04", "In#4": "0.03 -0.03 0.04"}, "changes_of_bonds_with_those_moves": {"O#2–In#3": 1.05, "O#2–In#6": -0.51, "O#2–In#5": -0.57, "O#1–In#4": 0.95, "O#1–In#8": -0.48, "O#1–In#7": -0.49}, "direction_of_O#2's_move": "16° from a ⟨111⟩ direction", "isotopes_in_r²SCAN": [{"change": "¹⁸O in place of ¹⁶O at O#2 and O#1", "wavenumber_cm⁻¹": 379, "shift_cm⁻¹": -20.9}], "by_method_with_64_sites_and_one_k_point_cm⁻¹": {"r²SCAN": 403, "HSE06": 408, "PBEsol": 381, "RPBE": 389}, "methods'_range_as_%_of_their_mean": 6.8}, {"r²SCAN_wavenumber_cm⁻¹": 393, "degeneracy": 1, "lies": "15% above the host's phonon bands", "motion": "It's shared by O#1 and O#2.", "shares_of_its_kinetic_energy": {"O#1": 0.51, "O#2": 0.41}, "moves_for_a_longest_of_1": {"O#1": "-0.42 0.44 -0.80", "O#2": "-0.40 0.36 0.72", "In#3": "0.02 -0.02 -0.04", "In#4": "0.02 -0.02 0.05"}, "changes_of_bonds_with_those_moves": {"O#2–In#3": -0.94, "O#2–In#6": 0.47, "O#2–In#5": 0.52, "O#1–In#4": 1.04, "O#1–In#8": -0.56, "O#1–In#7": -0.54}, "direction_of_O#1's_move": "17° from a ⟨111⟩ direction", "isotopes_in_r²SCAN": [{"change": "¹⁸O in place of ¹⁶O at O#2 and O#1", "wavenumber_cm⁻¹": 372, "shift_cm⁻¹": -20.3}], "by_method_with_64_sites_and_one_k_point_cm⁻¹": {"r²SCAN": 393, "HSE06": 397, "PBEsol": 365, "RPBE": 372}, "methods'_range_as_%_of_their_mean": 8.3}, {"r²SCAN_wavenumber_cm⁻¹": 368, "degeneracy": 1, "lies": "8% above the host's phonon bands", "motion": "It's shared by O#1 and O#2.", "shares_of_its_kinetic_energy": {"O#1": 0.47, "O#2": 0.38}, "moves_for_a_longest_of_1": {"O#1": "0.71 0.71 0.01", "O#2": "-0.62 -0.65 -0.03", "In#7": "-0.04 -0.03 -0.01", "In#8": "-0.03 -0.04 0.01"}, "changes_of_bonds_with_those_moves": {"O#2–In#6": -0.82, "O#2–In#5": 0.78, "O#1–In#8": -0.89, "O#1–In#7": 0.9}, "direction_of_O#1's_move": "0° from a ⟨110⟩ direction", "isotopes_in_r²SCAN": [{"change": "¹⁸O in place of ¹⁶O at O#2 and O#1", "wavenumber_cm⁻¹": 351, "shift_cm⁻¹": -16.8}], "note": "In a cell of 64 sites with one k-point it changed its shape, or by over 6%, so its value is less sure, and the methods aren't compared on it."}, {"r²SCAN_wavenumber_cm⁻¹": 366, "degeneracy": 1, "lies": "7% above the host's phonon bands", "motion": "It's shared by O#1 and O#2.", "shares_of_its_kinetic_energy": {"O#2": 0.48, "O#1": 0.39}, "moves_for_a_longest_of_1": {"O#1": "0.64 0.64 0.00", "O#2": "0.70 0.72 0.01", "In#5": "-0.04 -0.03 0.02", "In#6": "-0.03 -0.04 -0.02"}, "changes_of_bonds_with_those_moves": {"O#2–In#6": 0.9, "O#2–In#5": -0.88, "O#1–In#8": -0.81, "O#1–In#7": 0.81}, "direction_of_O#2's_move": "1° from a ⟨110⟩ direction", "isotopes_in_r²SCAN": [{"change": "¹⁸O in place of ¹⁶O at O#2 and O#1", "wavenumber_cm⁻¹": 348, "shift_cm⁻¹": -17.8}]}, {"r²SCAN_wavenumber_cm⁻¹": 205, "degeneracy": 1, "lies": "in the gap between the host's phonon bands, from 179 to 295 cm⁻¹", "motion": "It's shared by O#1 and O#2.", "shares_of_its_kinetic_energy": {"O#2": 0.44, "O#1": 0.37, "In#6": 0.02, "In#5": 0.02, "In#7": 0.02, "In#8": 0.02}, "moves_for_a_longest_of_1": {"O#1": "-0.50 0.51 0.59", "O#2": "0.55 -0.55 0.63", "In#3": "-0.05 0.06 -0.01", "In#4": "0.05 -0.05 -0.01", "In#5": "-0.03 0.05 -0.06", "In#6": "-0.05 0.02 -0.06", "In#7": "0.02 -0.05 -0.06", "In#8": "0.05 -0.02 -0.06"}, "changes_of_bonds_with_those_moves": {"O#2–In#3": 0.18, "O#2–In#6": 0.23, "O#2–In#5": 0.22, "O#1–In#4": 0.16, "O#1–In#8": 0.21, "O#1–In#7": 0.21}, "direction_of_O#2's_move": "4° from a ⟨111⟩ direction", "isotopes_in_r²SCAN": [{"change": "¹⁸O in place of ¹⁶O at O#2 and O#1", "wavenumber_cm⁻¹": 196, "shift_cm⁻¹": -9.3}]}], "light_atoms_in_r²SCAN": [{"atom": "O#2", "neighbours_Å": {"In#3": 2.198, "In#6": 2.225, "In#5": 2.225}, "principal_axes": [{"axis": "-0.46 0.41 0.79", "force_constant_eV/Å²": 8.7, "own_wavenumber_cm⁻¹": 384, "quartiles_cm⁻¹": [390, 400, 400]}, {"axis": "0.69 0.72 0.02", "force_constant_eV/Å²": 7.32, "own_wavenumber_cm⁻¹": 353, "quartiles_cm⁻¹": [370, 370, 370]}, {"axis": "-0.56 0.55 -0.62", "force_constant_eV/Å²": 2.0, "own_wavenumber_cm⁻¹": 184, "quartiles_cm⁻¹": [170, 170, 200]}]}, {"atom": "O#1", "neighbours_Å": {"In#4": 2.199, "In#8": 2.226, "In#7": 2.226}, "principal_axes": [{"axis": "-0.43 0.44 -0.79", "force_constant_eV/Å²": 8.66, "own_wavenumber_cm⁻¹": 384, "quartiles_cm⁻¹": [390, 390, 400]}, {"axis": "0.71 0.71 0.00", "force_constant_eV/Å²": 7.33, "own_wavenumber_cm⁻¹": 353, "quartiles_cm⁻¹": [370, 370, 370]}, {"axis": "0.56 -0.56 -0.62", "force_constant_eV/Å²": 1.94, "own_wavenumber_cm⁻¹": 181, "quartiles_cm⁻¹": [170, 170, 200]}]}], "bonds_by_method_with_64_sites_and_one_k_point_Å": {"mean from O#2 to In#3, In#6 and In#5": {"r²SCAN": 2.221, "HSE06": 2.214, "PBEsol": 2.239, "RPBE": 2.253}, "mean from O#1 to In#4, In#8 and In#7": {"r²SCAN": 2.208, "HSE06": 2.204, "PBEsol": 2.217, "RPBE": 2.236}}, "host_crystal": {"primitive_cell_Å": ["2.9534 -2.9534 0.0000", "-2.9534 0.0000 -2.9533", "2.9534 2.9534 0.0000"], "supercell_matrices": {"64 sites": [[-2, -4, -2], [-2, 0, 2], [-2, 0, -2]]}}, "run_times": ["r²SCAN relaxation, force constants and local modes, in VASP, in the small cell, on a 2×2×2 k-mesh (64 atoms): 9,742 s on 32 vCPUs (AMD EPYC).", "r²SCAN relaxation and displacements, in VASP, in the small cell (64 atoms): 2,094 s on 16 vCPUs (AMD EPYC).", "HSE06 relaxation and displacements, in VASP, in the small cell (64 atoms): 3,584 s on 32 vCPUs (Intel Xeon).", "PBEsol relaxation and displacements, in VASP, in the small cell (64 atoms): 1,048 s on 16 vCPUs (Intel Xeon).", "RPBE relaxation and displacements, in VASP, in the small cell (64 atoms): 894 s on 16 vCPUs (AMD EPYC).", "r²SCAN single point at another spin, in VASP, in the small cell (64 atoms): 456 s on 16 vCPUs (AMD EPYC)."]}